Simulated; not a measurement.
{"material": "Cm ScAl₃N₄(010) [wurtzite (11-20)] on P2₁/m ZrS₃(001)", "family": "junctions of semiconductors and insulators", "design": {"substrate": "ZrS3", "film": "ScAl3N4", "fit": 1}, "method": "One abrupt interface between two stoichiometric slabs in vacuum, at 0 K, with the film strained to the substrate. Indices are on the axes of each space group's standard setting. Each crystal was relaxed beforehand in r²SCAN+rVV10 in VASP. The learned potential PET-MAD ranked its faces and endings, and with D3 chose the arrangement, and but for magnetic metals and some other magnets set the film's thinning and inner displacements and each slab's far face, which DFT holds as they are. r²SCAN+rVV10 in our DFT code (PAW, 480 eV, dipole correction) relaxed up to 6 Å on each side of the interface, and the same atoms of each slab alone, for up to three pairs of endings. The values are those of the pair with the highest work of separation less the cost of its two cuts, which is the potential's less what the bare slabs gain in DFT. Band edges are those of the unstrained bulk crystals in HSE06, plus any spin–orbit shift from r²SCAN in VASP, lined up by the atoms' potentials in each slab's middle, and followed to the interface along any field there.", "check_against_measurements": {"summary": "The valence offsets were compared with published measurements on 103 pairs, whatever face was measured, and the conduction offsets on 40, many of them derived from measured gaps. They were 0.91 and 0.93 eV off (root mean square). Half of the valence offsets were within 0.38 eV, but 19 missed by over 1 eV, and the worst by 3.9 eV. Sorted afterwards, those with a face that is said to be made neutral by a partly filled plane, or with a warning of a field, did no better than predicting no change, and those with a gap of over 6 eV were about 1.2 eV off. The work and the dipole are unchecked. About a fifth of the library was added after this comparison: most of its magnets, ordered alloys and semimetals, every crystal of over 24 atoms, and those with Pr, Nd or a noble gas.", "properties": {"valence offset": {"bar": "missed, with a mean error in a change of 0.92 eV, against a bar of 0.35 and 1.76 for predicting no change", "least_change_taken_as_resolved": "0.95 eV"}, "conduction offset": {"bar": "missed, with a mean error in a change of 0.70 eV, against a bar of 0.35 and 1.42 for predicting no change", "least_change_taken_as_resolved": "0.95 eV"}}}, "known_limit": "Our DFT code often warns that a k-mesh, which is shifted off Γ, lacks the crystal's symmetry. For 107 bulk crystals with that warning, the HSE06 gaps were within 0.1 eV of VASP's. Its effect on the slabs is untested.", "warnings": ["ScAl₃N₄ is a small ordered cell, which stands for a crystal whose mixed atoms are usually disordered. Its gap and band edges may differ from a random one's by a few tenths of an eV.", "Nothing tests how far the two crystals would react in time, or whether this interface could be grown. Other faces, endings or oxygen contents can give very different values."], "substrate": {"formula": "ZrS3", "space_group": "P2_1/m", "lattice_lengths_A": [5.143, 3.637, 9.022], "face": "(001)", "cells_in_the_ending": 1, "outer_planes_before_relaxing": "S₂, Zr at 1.6 Å, S at 2.5 Å", "on_the_relaxed_bare_face": "each element's outermost atom lies at a depth of 0.0 Å for S and 1.6 Å for Zr", "hse06_gap_eV": 1.97, "r2scan_rvv10_gap_without_spin_orbit_coupling_eV": 1.43, "spin_orbit_coupling_included": true, "bare_ionisation_energy_eV": 6.61, "bare_electron_affinity_eV": 4.64}, "film": {"formula": "ScAl3N4", "space_group": "Cm", "lattice_lengths_A": [11.554, 3.202, 5.592], "face": "(010)", "cells_in_the_ending": 1, "outer_planes_before_relaxing": "ScAl₃N₄, ScAl₃N₄ at 1.6 Å", "on_the_relaxed_bare_face": "each element's outermost atom lies at a depth of 0.0 Å for Sc, 0.1 Å for N and 0.4 Å for Al", "note": "The lattice lengths are the unstrained crystal's, and the bare levels the strained film's.", "hse06_gap_eV": 5.04, "r2scan_rvv10_gap_without_spin_orbit_coupling_eV": 4.23, "spin_orbit_coupling_included": false, "bare_ionisation_energy_eV": 6.0, "bare_electron_affinity_eV": 0.96}, "fit": "2 cells of ScAl₃N₄(010) on 6 of ZrS₃(001), with [101] along [100], in 112.2 Å² and 336 atoms; the film is strained by +1.7% and −2.5% in the plane and +0.5% along its normal", "values": {"valence_offset_eV": 0.66, "conduction_offset_eV": 3.74, "work_of_separation_J_per_m2": 0.39, "shortest_distance_across_A": 2.76, "interface_dipole_eV": 0.06, "alignment": "staggered (type II), with the lower conduction edge in ZrS₃ and the higher valence edge in ScAl₃N₄"}, "standard_errors": {}, "definitions": {"valence_offset_eV": "The film's valence edge less the substrate's.", "conduction_offset_eV": "The film's conduction edge less the substrate's.", "work_of_separation_J_per_m2": "The energy to part the interface into two relaxed slabs, with the film still strained.", "shortest_distance_across_A": "The shortest distance between an atom of the substrate and one of the film.", "interface_dipole_eV": "How far joining raises the film's levels against the substrate's, from where a common vacuum level puts them."}, "search": ["the learned potential PET-MAD, with D3's dispersion, relaxed 32 placings, and has a work of separation of 0.50 J/m² for this one", "ZrS₃ ends, before relaxing and in one cell of its face, in S₂, Zr at 1.6 Å, S at 2.5 Å", "ScAl₃N₄ ends, before relaxing and in one cell of its face, in ScAl₃N₄, ScAl₃N₄ at 1.6 Å", "ScAl₃N₄'s indices are on its ordered cell's axes, and its (010) is the (11-20) face of its parent wurtzite"], "other_endings": [], "bonding": "shortest distance across 2.76 Å (Sc–S, the film's atom first); contacts within 1.17 times their covalent radii and 0.7 Å of both atoms' shortest: Sc–S 1.8 per nm² at 2.76–2.89 Å", "structure": {"cell_A": [[0.0, 10.286, 0.0], [-10.91, 0.0, 0.0], [0.0, 0.0, 57.6]], "symbols": "S S Zr S S Zr S S S S Zr S S Zr S S S S Zr S S Zr S S S S Zr S S Zr S S S S Zr S S Zr S S S S Zr S S Zr S S S S Zr S S Zr S S S S Zr S S Zr S S S S Zr S S Zr S S S S Zr S S Zr S S S S Zr S S Zr S S S S Zr S S Zr S S S S Zr S S Zr S S S S Zr S S Zr S S S S Zr S S Zr S S S S Zr S S Zr S S S S Zr S S Zr S S S S Zr S S Zr S S Sc Al Al Al N N N N Sc Al Al Al N N N N Sc Al Al Al N N N N Sc Al Al Al N N N N Sc Al Al Al N N N N Sc Al Al Al N N N N Sc Al Al Al N N N N Sc Al Al Al N N N N Sc Al Al Al N N N N Sc Al Al Al N N N N Sc Al Al Al N N N N Sc Al Al Al N N N N Sc Al Al Al N N N N Sc Al Al Al N N N N Sc Al Al Al N N N N Sc Al Al Al N N N N Sc Al Al Al N N N N Sc Al Al Al N N N N Sc Al Al Al N N N N Sc Al Al Al N N N N Sc Al Al Al N N N N Sc Al Al Al N N N N Sc Al Al Al N N N N Sc Al Al Al N N N N", "substrate_atoms": 144, "positions_from_the_learned_potential_A": [[-6.36, 5.06, 6.55], [-6.37, 1.98, 6.56], [-4.55, 0.95, 8.12], [-4.55, 3.52, 9.04], [-6.37, 0.94, 9.99], [-6.36, 3.52, 10.9], [-4.55, 2.47, 12.46], [-4.55, 4.54, 12.48], [-6.36, 1.09, 15.5], [-6.36, 3.15, 15.52], [-4.55, 2.11, 17.08], [-4.55, 4.68, 17.98], [-6.36, 2.11, 18.95], [-6.36, 4.68, 19.85], [-4.55, 3.64, 21.41], [-4.55, 0.56, 21.43], [-6.36, 2.25, 24.45], [-6.36, 4.31, 24.47], [-4.55, 3.27, 26.03], [-4.57, 0.7, 26.93], [-6.37, 3.27, 27.91], [-6.37, 0.71, 28.81], [-4.6, 4.84, 30.49], [-4.5, 1.75, 30.33], [-6.36, 10.2, 6.55], [-6.37, 7.12, 6.56], [-4.55, 6.09, 8.12], [-4.55, 8.66, 9.04], [-6.37, 6.08, 9.99], [-6.36, 8.66, 10.9], [-4.55, 7.62, 12.46], [-4.55, 9.68, 12.48], [-6.36, 6.23, 15.5], [-6.36, 8.29, 15.52], [-4.55, 7.25, 17.08], [-4.55, 9.82, 17.98], [-6.36, 7.25, 18.95], [-6.36, 9.82, 19.85], [-4.55, 8.78, 21.41], [-4.55, 5.7, 21.43], [-6.36, 7.39, 24.45], [-6.36, 9.46, 24.47], [-4.55, 8.42, 26.03], [-4.56, 5.83, 26.97], [-6.36, 8.42, 27.91], [-6.37, 5.85, 28.84], [-4.57, 9.97, 30.41], [-4.5, 6.89, 30.38], [-2.73, 5.06, 6.55], [-2.73, 1.98, 6.56], [-0.91, 0.95, 8.12], [-0.91, 3.52, 9.04], [-2.73, 0.94, 9.99], [-2.73, 3.52, 10.9], [-0.91, 2.47, 12.46], [-0.91, 4.54, 12.48], [-2.73, 1.09, 15.5], [-2.73, 3.15, 15.52], [-0.91, 2.11, 17.08], [-0.91, 4.68, 17.98], [-2.73, 2.11, 18.95], [-2.73, 4.68, 19.85], [-0.91, 3.64, 21.41], [-0.91, 0.56, 21.43], [-2.73, 2.25, 24.45], [-2.73, 4.31, 24.47], [-0.91, 3.27, 26.03], [-0.9, 0.7, 26.92], [-2.73, 3.26, 27.9], [-2.74, 0.69, 28.74], [-0.83, 4.86, 30.42], [-0.94, 1.76, 30.26], [-2.73, 10.2, 6.55], [-2.73, 7.12, 6.56], [-0.91, 6.09, 8.12], [-0.91, 8.66, 9.04], [-2.73, 6.08, 9.99], [-2.73, 8.66, 10.9], [-0.91, 7.62, 12.46], [-0.91, 9.68, 12.48], [-2.73, 6.23, 15.5], [-2.73, 8.29, 15.52], [-0.91, 7.25, 17.08], [-0.91, 9.82, 17.98], [-2.73, 7.25, 18.95], [-2.73, 9.82, 19.85], [-0.91, 8.78, 21.41], [-0.91, 5.7, 21.43], [-2.73, 7.39, 24.45], [-2.73, 9.46, 24.47], [-0.91, 8.42, 26.03], [-0.91, 5.84, 26.95], [-2.73, 8.4, 27.89], [-2.74, 5.81, 28.81], [-0.86, 9.97, 30.3], [-0.93, 6.91, 30.29], [-10.0, 5.06, 6.55], [-10.01, 1.98, 6.56], [-8.18, 0.95, 8.12], [-8.18, 3.52, 9.04], [-10.0, 0.94, 9.99], [-10.0, 3.52, 10.9], [-8.18, 2.47, 12.46], [-8.18, 4.54, 12.48], [-10.0, 1.09, 15.5], [-10.0, 3.15, 15.52], [-8.18, 2.11, 17.08], [-8.18, 4.68, 17.98], [-10.0, 2.11, 18.95], [-10.0, 4.68, 19.85], [-8.18, 3.64, 21.41], [-8.18, 0.56, 21.43], [-10.0, 2.25, 24.45], [-10.0, 4.31, 24.47], [-8.18, 3.27, 26.03], [-8.16, 0.73, 26.93], [-9.99, 3.28, 27.89], [-9.97, 0.73, 28.75], [-8.21, 4.69, 30.22], [-8.19, 1.55, 30.64], [-10.0, 10.2, 6.55], [-10.01, 7.12, 6.56], [-8.18, 6.09, 8.12], [-8.18, 8.66, 9.04], [-10.0, 6.08, 9.99], [-10.0, 8.66, 10.9], [-8.18, 7.62, 12.46], [-8.18, 9.68, 12.48], [-10.0, 6.23, 15.5], [-10.0, 8.29, 15.52], [-8.18, 7.25, 17.08], [-8.18, 9.82, 17.98], [-10.0, 7.25, 18.95], [-10.0, 9.82, 19.85], [-8.18, 8.78, 21.41], [-8.18, 5.7, 21.43], [-10.0, 7.39, 24.45], [-10.0, 9.46, 24.47], [-8.18, 8.42, 26.03], [-8.16, 5.86, 26.95], [-9.99, 8.42, 27.89], [-9.98, 5.87, 28.78], [-8.2, 9.82, 30.2], [-8.2, 6.72, 30.64], [-3.14, 4.37, 51.05], [-4.88, 2.02, 50.48], [-3.43, 9.67, 50.61], [-4.82, 7.07, 50.55], [-5.05, 3.78, 50.78], [-3.28, 1.19, 50.67], [-4.97, 8.81, 50.96], [-3.21, 6.3, 50.68], [-0.52, 9.54, 49.36], [-2.32, 7.0, 49.22], [-0.48, 4.43, 49.27], [-2.3, 1.86, 49.21], [-2.46, 8.92, 49.23], [-0.5, 6.41, 49.2], [-2.22, 3.73, 49.35], [-0.5, 1.34, 49.16], [-3.2, 4.43, 47.68], [-5.07, 1.93, 47.57], [-3.27, 9.57, 47.61], [-5.04, 7.0, 47.58], [-5.17, 3.84, 47.62], [-3.24, 1.27, 47.6], [-5.0, 8.88, 47.68], [-3.21, 6.51, 47.59], [-0.49, 9.59, 46.02], [-2.36, 7.09, 46.02], [-0.54, 4.45, 46.02], [-2.33, 1.85, 46.02], [-2.45, 8.99, 46.02], [-0.53, 6.41, 46.02], [-2.25, 3.73, 46.02], [-0.49, 1.39, 46.02], [-3.22, 4.44, 44.41], [-5.08, 1.94, 44.41], [-3.27, 9.59, 44.41], [-5.06, 7.0, 44.41], [-5.18, 3.85, 44.41], [-3.26, 1.27, 44.41], [-4.98, 8.87, 44.41], [-3.22, 6.53, 44.41], [-0.49, 9.59, 42.8], [-2.36, 7.09, 42.8], [-0.54, 4.45, 42.8], [-2.33, 1.85, 42.8], [-2.45, 8.99, 42.8], [-0.53, 6.41, 42.8], [-2.25, 3.73, 42.8], [-0.49, 1.39, 42.8], [-3.22, 4.44, 41.2], [-5.08, 1.94, 41.19], [-3.27, 9.59, 41.2], [-5.06, 7.0, 41.19], [-5.18, 3.85, 41.2], [-3.26, 1.27, 41.19], [-4.98, 8.87, 41.19], [-3.22, 6.53, 41.19], [-0.49, 9.59, 39.59], [-2.36, 7.09, 39.59], [-0.54, 4.45, 39.59], [-2.33, 1.85, 39.59], [-2.45, 8.99, 39.59], [-0.53, 6.41, 39.59], [-2.25, 3.73, 39.59], [-0.49, 1.39, 39.59], [-3.22, 4.43, 37.95], [-5.07, 1.93, 38.0], [-3.26, 9.58, 37.98], [-5.06, 7.01, 37.99], [-5.18, 3.84, 37.99], [-3.25, 1.27, 38.01], [-4.99, 8.89, 37.95], [-3.23, 6.51, 38.02], [-0.47, 9.57, 36.27], [-2.34, 7.06, 36.46], [-0.53, 4.42, 36.38], [-2.3, 1.84, 36.43], [-2.43, 8.97, 36.41], [-0.51, 6.4, 36.43], [-2.26, 3.72, 36.32], [-0.47, 1.36, 36.44], [-3.24, 4.38, 34.65], [-5.06, 1.85, 34.8], [-3.21, 9.56, 34.76], [-5.04, 6.98, 34.8], [-5.17, 3.76, 34.78], [-3.24, 1.23, 34.85], [-4.93, 8.84, 34.66], [-3.24, 6.46, 34.89], [-0.42, 9.49, 32.95], [-2.16, 7.15, 33.57], [-0.7, 4.48, 33.36], [-2.11, 1.88, 33.49], [-2.3, 8.91, 33.29], [-0.58, 6.28, 33.41], [-2.25, 3.61, 33.07], [-0.5, 1.11, 33.42], [-8.59, 4.37, 51.05], [-10.33, 2.02, 50.48], [-8.89, 9.67, 50.61], [-10.27, 7.07, 50.55], [-10.5, 3.78, 50.78], [-8.74, 1.19, 50.67], [-10.42, 8.81, 50.96], [-8.66, 6.3, 50.68], [-5.98, 9.54, 49.36], [-7.78, 7.0, 49.22], [-5.93, 4.43, 49.27], [-7.75, 1.86, 49.21], [-7.92, 8.92, 49.23], [-5.95, 6.41, 49.2], [-7.67, 3.73, 49.35], [-5.95, 1.34, 49.16], [-8.65, 4.43, 47.68], [-10.52, 1.93, 47.57], [-8.73, 9.57, 47.61], [-10.49, 7.0, 47.58], [-10.62, 3.84, 47.62], [-8.7, 1.27, 47.6], [-10.46, 8.88, 47.68], [-8.66, 6.51, 47.59], [-5.95, 9.59, 46.02], [-7.81, 7.09, 46.02], [-5.99, 4.45, 46.02], [-7.78, 1.85, 46.02], [-7.9, 8.99, 46.02], [-5.98, 6.41, 46.02], [-7.71, 3.73, 46.02], [-5.94, 1.39, 46.02], [-8.68, 4.44, 44.41], [-10.54, 1.94, 44.41], [-8.72, 9.59, 44.41], [-10.51, 7.0, 44.41], [-10.63, 3.85, 44.41], [-8.71, 1.27, 44.41], [-10.44, 8.87, 44.41], [-8.67, 6.53, 44.41], [-5.95, 9.59, 42.8], [-7.81, 7.09, 42.8], [-5.99, 4.45, 42.8], [-7.78, 1.85, 42.8], [-7.9, 8.99, 42.8], [-5.98, 6.41, 42.8], [-7.71, 3.73, 42.8], [-5.94, 1.39, 42.8], [-8.68, 4.44, 41.2], [-10.54, 1.94, 41.19], [-8.72, 9.59, 41.2], [-10.51, 7.0, 41.19], [-10.63, 3.85, 41.2], [-8.71, 1.27, 41.19], [-10.44, 8.87, 41.19], [-8.67, 6.53, 41.19], [-5.95, 9.59, 39.59], [-7.81, 7.09, 39.59], [-5.99, 4.45, 39.59], [-7.78, 1.85, 39.59], [-7.9, 8.99, 39.59], [-5.98, 6.41, 39.59], [-7.71, 3.73, 39.59], [-5.94, 1.39, 39.59], [-8.67, 4.43, 37.95], [-10.52, 1.93, 38.0], [-8.72, 9.58, 37.97], [-10.51, 7.01, 38.0], [-10.63, 3.84, 37.99], [-8.7, 1.27, 37.99], [-10.44, 8.88, 37.95], [-8.68, 6.52, 38.01], [-5.94, 9.57, 36.27], [-7.8, 7.06, 36.42], [-5.99, 4.42, 36.38], [-7.76, 1.85, 36.4], [-7.89, 8.97, 36.39], [-5.97, 6.4, 36.42], [-7.72, 3.72, 36.31], [-5.93, 1.36, 36.44], [-8.68, 4.37, 34.62], [-10.49, 1.85, 34.81], [-8.65, 9.55, 34.73], [-10.48, 6.97, 34.81], [-10.63, 3.76, 34.77], [-8.68, 1.24, 34.79], [-10.37, 8.82, 34.66], [-8.67, 6.45, 34.83], [-5.83, 9.5, 32.93], [-7.63, 7.12, 33.43], [-6.11, 4.5, 33.37], [-7.57, 1.86, 33.36], [-7.72, 8.91, 33.27], [-6.01, 6.3, 33.37], [-7.65, 3.65, 33.04], [-5.94, 1.13, 33.38]], "relaxed_positions_A": [[-6.36, 5.06, 6.55], [-6.37, 1.98, 6.56], [-4.55, 0.95, 8.12], [-4.55, 3.52, 9.04], [-6.37, 0.94, 9.99], [-6.36, 3.52, 10.9], [-4.55, 2.47, 12.46], [-4.55, 4.54, 12.48], [-6.36, 1.09, 15.5], [-6.36, 3.15, 15.52], [-4.55, 2.11, 17.08], [-4.55, 4.68, 17.98], [-6.36, 2.11, 18.95], [-6.36, 4.68, 19.85], [-4.55, 3.64, 21.41], [-4.55, 0.56, 21.43], [-6.36, 2.25, 24.45], [-6.36, 4.31, 24.47], [-4.55, 3.27, 26.03], [-4.56, 0.7, 26.92], [-6.36, 3.27, 27.9], [-6.37, 0.71, 28.79], [-4.58, 4.84, 30.46], [-4.53, 1.76, 30.32], [-6.36, 10.2, 6.55], [-6.37, 7.12, 6.56], [-4.55, 6.09, 8.12], [-4.55, 8.66, 9.04], [-6.37, 6.08, 9.99], [-6.36, 8.66, 10.9], [-4.55, 7.62, 12.46], [-4.55, 9.68, 12.48], [-6.36, 6.23, 15.5], [-6.36, 8.29, 15.52], [-4.55, 7.25, 17.08], [-4.55, 9.82, 17.98], [-6.36, 7.25, 18.95], [-6.36, 9.82, 19.85], [-4.55, 8.78, 21.41], [-4.55, 5.7, 21.43], [-6.36, 7.39, 24.45], [-6.36, 9.46, 24.47], [-4.55, 8.42, 26.03], [-4.55, 5.84, 26.94], [-6.36, 8.42, 27.9], [-6.37, 5.85, 28.82], [-4.57, 9.98, 30.42], [-4.53, 6.91, 30.35], [-2.73, 5.06, 6.55], [-2.73, 1.98, 6.56], [-0.91, 0.95, 8.12], [-0.91, 3.52, 9.04], [-2.73, 0.94, 9.99], [-2.73, 3.52, 10.9], [-0.91, 2.47, 12.46], [-0.91, 4.54, 12.48], [-2.73, 1.09, 15.5], [-2.73, 3.15, 15.52], [-0.91, 2.11, 17.08], [-0.91, 4.68, 17.98], [-2.73, 2.11, 18.95], [-2.73, 4.68, 19.85], [-0.91, 3.64, 21.41], [-0.91, 0.56, 21.43], [-2.73, 2.25, 24.45], [-2.73, 4.31, 24.47], [-0.91, 3.27, 26.03], [-0.91, 0.7, 26.9], [-2.73, 3.27, 27.9], [-2.73, 0.69, 28.76], [-0.85, 4.85, 30.4], [-0.92, 1.76, 30.27], [-2.73, 10.2, 6.55], [-2.73, 7.12, 6.56], [-0.91, 6.09, 8.12], [-0.91, 8.66, 9.04], [-2.73, 6.08, 9.99], [-2.73, 8.66, 10.9], [-0.91, 7.62, 12.46], [-0.91, 9.68, 12.48], [-2.73, 6.23, 15.5], [-2.73, 8.29, 15.52], [-0.91, 7.25, 17.08], [-0.91, 9.82, 17.98], [-2.73, 7.25, 18.95], [-2.73, 9.82, 19.85], [-0.91, 8.78, 21.41], [-0.91, 5.7, 21.43], [-2.73, 7.39, 24.45], [-2.73, 9.46, 24.47], [-0.91, 8.42, 26.03], [-0.92, 5.84, 26.92], [-2.73, 8.41, 27.9], [-2.73, 5.83, 28.81], [-0.87, 9.97, 30.31], [-0.91, 6.91, 30.29], [-10.0, 5.06, 6.55], [-10.01, 1.98, 6.56], [-8.18, 0.95, 8.12], [-8.18, 3.52, 9.04], [-10.0, 0.94, 9.99], [-10.0, 3.52, 10.9], [-8.18, 2.47, 12.46], [-8.18, 4.54, 12.48], [-10.0, 1.09, 15.5], [-10.0, 3.15, 15.52], [-8.18, 2.11, 17.08], [-8.18, 4.68, 17.98], [-10.0, 2.11, 18.95], [-10.0, 4.68, 19.85], [-8.18, 3.64, 21.41], [-8.18, 0.56, 21.43], [-10.0, 2.25, 24.45], [-10.0, 4.31, 24.47], [-8.18, 3.27, 26.03], [-8.16, 0.72, 26.9], [-10.0, 3.28, 27.89], [-9.98, 0.72, 28.75], [-8.19, 4.7, 30.21], [-8.19, 1.6, 30.53], [-10.0, 10.2, 6.55], [-10.01, 7.12, 6.56], [-8.18, 6.09, 8.12], [-8.18, 8.66, 9.04], [-10.0, 6.08, 9.99], [-10.0, 8.66, 10.9], [-8.18, 7.62, 12.46], [-8.18, 9.68, 12.48], [-10.0, 6.23, 15.5], [-10.0, 8.29, 15.52], [-8.18, 7.25, 17.08], [-8.18, 9.82, 17.98], [-10.0, 7.25, 18.95], [-10.0, 9.82, 19.85], [-8.18, 8.78, 21.41], [-8.18, 5.7, 21.43], [-10.0, 7.39, 24.45], [-10.0, 9.46, 24.47], [-8.18, 8.42, 26.03], [-8.17, 5.86, 26.92], [-10.0, 8.42, 27.88], [-9.99, 5.86, 28.78], [-8.2, 9.83, 30.21], [-8.2, 6.74, 30.55], [-3.14, 4.36, 51.1], [-4.88, 2.02, 50.52], [-3.44, 9.66, 50.66], [-4.82, 7.06, 50.6], [-5.05, 3.78, 50.83], [-3.29, 1.18, 50.72], [-4.97, 8.81, 51.01], [-3.21, 6.3, 50.73], [-0.53, 9.53, 49.41], [-2.33, 6.99, 49.27], [-0.48, 4.43, 49.32], [-2.3, 1.85, 49.26], [-2.47, 8.91, 49.28], [-0.5, 6.4, 49.25], [-2.22, 3.72, 49.39], [-0.5, 1.33, 49.21], [-3.2, 4.42, 47.73], [-5.07, 1.93, 47.62], [-3.28, 9.57, 47.66], [-5.04, 7.0, 47.63], [-5.17, 3.84, 47.67], [-3.25, 1.26, 47.65], [-5.0, 8.88, 47.73], [-3.21, 6.5, 47.64], [-0.5, 9.58, 46.07], [-2.36, 7.08, 46.07], [-0.54, 4.44, 46.07], [-2.33, 1.85, 46.07], [-2.45, 8.99, 46.07], [-0.53, 6.41, 46.07], [-2.26, 3.72, 46.07], [-0.49, 1.38, 46.07], [-3.23, 4.44, 44.46], [-5.09, 1.94, 44.46], [-3.27, 9.58, 44.46], [-5.06, 6.99, 44.46], [-5.18, 3.84, 44.46], [-3.26, 1.27, 44.46], [-4.99, 8.87, 44.46], [-3.22, 6.52, 44.46], [-0.5, 9.58, 42.85], [-2.36, 7.08, 42.85], [-0.54, 4.44, 42.85], [-2.33, 1.85, 42.85], [-2.45, 8.99, 42.85], [-0.53, 6.41, 42.85], [-2.26, 3.72, 42.85], [-0.49, 1.38, 42.85], [-3.23, 4.44, 41.24], [-5.09, 1.94, 41.24], [-3.27, 9.58, 41.24], [-5.06, 6.99, 41.24], [-5.18, 3.84, 41.24], [-3.26, 1.27, 41.24], [-4.99, 8.87, 41.24], [-3.22, 6.52, 41.24], [-0.5, 9.58, 39.64], [-2.36, 7.08, 39.63], [-0.54, 4.44, 39.64], [-2.33, 1.85, 39.63], [-2.45, 8.99, 39.63], [-0.53, 6.41, 39.63], [-2.26, 3.72, 39.63], [-0.49, 1.38, 39.63], [-3.22, 4.42, 38.0], [-5.08, 1.92, 38.04], [-3.27, 9.58, 38.02], [-5.06, 7.0, 38.04], [-5.19, 3.84, 38.03], [-3.25, 1.27, 38.04], [-4.99, 8.88, 37.99], [-3.23, 6.5, 38.06], [-0.47, 9.55, 36.32], [-2.35, 7.06, 36.5], [-0.53, 4.43, 36.42], [-2.3, 1.84, 36.47], [-2.44, 8.96, 36.44], [-0.52, 6.4, 36.46], [-2.26, 3.72, 36.35], [-0.47, 1.35, 36.47], [-3.25, 4.38, 34.68], [-5.05, 1.85, 34.85], [-3.21, 9.56, 34.8], [-5.04, 6.98, 34.85], [-5.18, 3.76, 34.83], [-3.23, 1.23, 34.88], [-4.93, 8.84, 34.7], [-3.24, 6.45, 34.91], [-0.41, 9.48, 32.99], [-2.16, 7.15, 33.6], [-0.7, 4.48, 33.41], [-2.11, 1.89, 33.53], [-2.31, 8.91, 33.31], [-0.58, 6.29, 33.41], [-2.25, 3.62, 33.07], [-0.5, 1.12, 33.42], [-8.6, 4.36, 51.1], [-10.34, 2.02, 50.52], [-8.89, 9.66, 50.66], [-10.28, 7.06, 50.6], [-10.51, 3.78, 50.83], [-8.74, 1.18, 50.72], [-10.43, 8.81, 51.01], [-8.67, 6.3, 50.73], [-5.98, 9.53, 49.41], [-7.78, 6.99, 49.27], [-5.94, 4.43, 49.32], [-7.76, 1.85, 49.26], [-7.92, 8.91, 49.28], [-5.96, 6.4, 49.25], [-7.68, 3.72, 49.39], [-5.96, 1.33, 49.21], [-8.66, 4.42, 47.73], [-10.53, 1.93, 47.62], [-8.73, 9.57, 47.66], [-10.5, 7.0, 47.63], [-10.63, 3.84, 47.67], [-8.7, 1.26, 47.65], [-10.46, 8.88, 47.73], [-8.67, 6.5, 47.64], [-5.95, 9.58, 46.07], [-7.82, 7.08, 46.07], [-6.0, 4.44, 46.07], [-7.79, 1.85, 46.07], [-7.91, 8.99, 46.07], [-5.99, 6.41, 46.07], [-7.71, 3.72, 46.07], [-5.95, 1.38, 46.07], [-8.68, 4.44, 44.46], [-10.54, 1.94, 44.46], [-8.73, 9.58, 44.46], [-10.51, 6.99, 44.46], [-10.64, 3.84, 44.46], [-8.71, 1.27, 44.46], [-10.44, 8.87, 44.46], [-8.68, 6.52, 44.46], [-5.95, 9.58, 42.85], [-7.82, 7.08, 42.85], [-6.0, 4.44, 42.85], [-7.79, 1.85, 42.85], [-7.91, 8.99, 42.85], [-5.99, 6.41, 42.85], [-7.71, 3.72, 42.85], [-5.95, 1.38, 42.85], [-8.68, 4.44, 41.24], [-10.54, 1.94, 41.24], [-8.73, 9.58, 41.24], [-10.51, 6.99, 41.24], [-10.64, 3.84, 41.24], [-8.71, 1.27, 41.24], [-10.44, 8.87, 41.24], [-8.68, 6.52, 41.24], [-5.95, 9.58, 39.64], [-7.82, 7.08, 39.63], [-6.0, 4.44, 39.64], [-7.79, 1.85, 39.63], [-7.91, 8.99, 39.63], [-5.99, 6.41, 39.63], [-7.71, 3.72, 39.63], [-5.95, 1.38, 39.63], [-8.68, 4.42, 38.0], [-10.53, 1.92, 38.04], [-8.72, 9.58, 38.02], [-10.51, 7.0, 38.04], [-10.64, 3.84, 38.03], [-8.7, 1.27, 38.03], [-10.45, 8.88, 38.0], [-8.68, 6.5, 38.05], [-5.94, 9.56, 36.32], [-7.81, 7.06, 36.47], [-6.0, 4.43, 36.43], [-7.76, 1.85, 36.45], [-7.9, 8.97, 36.43], [-5.98, 6.4, 36.46], [-7.72, 3.73, 36.35], [-5.94, 1.35, 36.47], [-8.69, 4.37, 34.66], [-10.5, 1.84, 34.85], [-8.66, 9.56, 34.77], [-10.48, 6.97, 34.84], [-10.64, 3.76, 34.81], [-8.67, 1.25, 34.84], [-10.38, 8.83, 34.69], [-8.68, 6.45, 34.87], [-5.82, 9.49, 32.98], [-7.61, 7.14, 33.52], [-6.12, 4.5, 33.42], [-7.55, 1.88, 33.45], [-7.73, 8.92, 33.29], [-6.01, 6.31, 33.38], [-7.66, 3.65, 33.06], [-5.93, 1.13, 33.39]], "largest_force_eV_per_A": 0.039}, "run_times": ["structure search with the learned potential PET-MAD and D3 (336 atoms): 953 s on 16 vCPUs (AMD EPYC).", "r²SCAN+rVV10 potentials and edges of a bulk crystal in our DFT code, 2 runs (8 atoms): 4 to 8 s each on 16 vCPUs (AMD EPYC).", "HSE06 band edges of a bulk crystal in our DFT code, 2 runs (8 atoms): 8 to 9 s each on 16 vCPUs (AMD EPYC).", "r²SCAN+rVV10 relaxation of a slab in our DFT code, 3 runs (144 to 336 atoms): 133 to 1,292 s each on 16 vCPUs (Intel Xeon).", "r²SCAN+rVV10 single point of a slab in our DFT code, 3 runs (144 to 336 atoms): 45 to 405 s each on 16 vCPUs (Intel Xeon)."]}